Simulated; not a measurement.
{"material": "Fm-3m MgS(100) on I4/mmm Ba₂SnO₄(001)", "family": "junctions of semiconductors and insulators", "design": {"substrate": "Ba2SnO4", "film": "MgS", "fit": 1}, "method": "One abrupt interface between two stoichiometric slabs in vacuum, at 0 K, with the film strained to the substrate. Indices are on the axes of each space group's standard setting. Each crystal was relaxed beforehand in r²SCAN+rVV10 in VASP. The learned potential PET-MAD ranked its faces and endings, and with D3 chose the arrangement, and but for magnetic metals and some other magnets set the film's thinning and inner displacements and each slab's far face, which DFT holds as they are. r²SCAN+rVV10 in our DFT code (PAW, 480 eV, dipole correction) relaxed up to 6 Å on each side of the interface, and the same atoms of each slab alone, for up to three pairs of endings. The values are those of the pair with the highest work of separation less the cost of its two cuts, which is the potential's less what the bare slabs gain in DFT. Band edges are those of the unstrained bulk crystals in HSE06, plus any spin–orbit shift from r²SCAN in VASP, lined up by the atoms' potentials in each slab's middle, and followed to the interface along any field there.", "check_against_measurements": {"summary": "The valence offsets were compared with published measurements on 103 pairs, whatever face was measured, and the conduction offsets on 40, many of them derived from measured gaps. They were 0.91 and 0.93 eV off (root mean square). Half of the valence offsets were within 0.38 eV, but 19 missed by over 1 eV, and the worst by 3.9 eV. Sorted afterwards, those with a face that is said to be made neutral by a partly filled plane, or with a warning of a field, did no better than predicting no change, and those with a gap of over 6 eV were about 1.2 eV off. The work and the dipole are unchecked. About a fifth of the library was added after this comparison: most of its magnets, ordered alloys and semimetals, every crystal of over 24 atoms, and those with Pr, Nd or a noble gas.", "properties": {"valence offset": {"bar": "missed, with a mean error in a change of 0.92 eV, against a bar of 0.35 and 1.76 for predicting no change", "least_change_taken_as_resolved": "0.95 eV"}, "conduction offset": {"bar": "missed, with a mean error in a change of 0.70 eV, against a bar of 0.35 and 1.42 for predicting no change", "least_change_taken_as_resolved": "0.95 eV"}}}, "known_limit": "Our DFT code often warns that a k-mesh, which is shifted off Γ, lacks the crystal's symmetry. For 107 bulk crystals with that warning, the HSE06 gaps were within 0.1 eV of VASP's. Its effect on the slabs is untested.", "warnings": ["Nothing tests how far the two crystals would react in time, or whether this interface could be grown. Other faces, endings or oxygen contents can give very different values."], "substrate": {"formula": "Ba2SnO4", "space_group": "I4/mmm", "lattice_lengths_A": [4.144, 4.144, 13.277], "face": "(001)", "cells_in_the_ending": 1, "outer_planes_before_relaxing": "BaO, SnO₂ at 2.1 Å", "on_the_relaxed_bare_face": "each element's outermost atom lies at a depth of 0.0 Å for O, 0.1 Å for Ba and 2.0 Å for Sn", "hse06_gap_eV": 4.42, "r2scan_rvv10_gap_without_spin_orbit_coupling_eV": 3.47, "spin_orbit_coupling_included": true, "bare_ionisation_energy_eV": 4.86, "bare_electron_affinity_eV": 0.44}, "film": {"formula": "MgS", "space_group": "Fm-3m", "lattice_lengths_A": [5.18, 5.18, 5.18], "face": "(100)", "cells_in_the_ending": 1, "outer_planes_before_relaxing": "MgS, MgS at 2.6 Å", "on_the_relaxed_bare_face": "each element's outermost atom lies at a depth of 0.0 Å for S and 0.2 Å for Mg", "note": "The lattice lengths are the unstrained crystal's, and the bare levels the strained film's.", "hse06_gap_eV": 3.83, "r2scan_rvv10_gap_without_spin_orbit_coupling_eV": 3.46, "spin_orbit_coupling_included": false, "bare_ionisation_energy_eV": 5.99, "bare_electron_affinity_eV": 2.15}, "fit": "5 cells of MgS(100) on 4 of Ba₂SnO₄(001), with [031] along [010], in 68.7 Å² and 154 atoms; the film is strained by +1.2% and +1.2% in the plane and −0.5% along its normal", "values": {"valence_offset_eV": 0.53, "conduction_offset_eV": -0.05, "work_of_separation_J_per_m2": 0.51, "shortest_distance_across_A": 1.97, "interface_dipole_eV": 1.67, "alignment": "between types I and II, as the two conduction edges are nearly level"}, "standard_errors": {}, "definitions": {"valence_offset_eV": "The film's valence edge less the substrate's.", "conduction_offset_eV": "The film's conduction edge less the substrate's.", "work_of_separation_J_per_m2": "The energy to part the interface into two relaxed slabs, with the film still strained.", "shortest_distance_across_A": "The shortest distance between an atom of the substrate and one of the film.", "interface_dipole_eV": "How far joining raises the film's levels against the substrate's, from where a common vacuum level puts them."}, "search": ["the learned potential PET-MAD, with D3's dispersion, relaxed 32 placings, and has a work of separation of 0.57 J/m² for this one", "Ba₂SnO₄ ends, before relaxing and in one cell of its face, in BaO, SnO₂ at 2.1 Å", "MgS ends, before relaxing and in one cell of its face, in MgS, MgS at 2.6 Å"], "other_endings": [], "bonding": "shortest distance across 1.97 Å (Mg–O, the film's atom first); contacts within 1.17 times their covalent radii and 0.7 Å of both atoms' shortest: Mg–O 1.5 per nm² at 1.97 Å, S–Ba 5.8 per nm² at 3.36–3.39 Å, Mg–Ba 5.8 per nm² at 3.71–3.74 Å", "structure": {"cell_A": [[8.288, 0.0, 0.0], [0.0, 8.288, 0.0], [0.0, 0.0, 50.4]], "symbols": "O Ba Sn O O Ba O O Ba Sn O O Ba O O Ba Sn O O Ba O O Ba Sn O O Ba O O Ba Sn O O Ba O O Ba Sn O O Ba O O Ba Sn O O Ba O O Ba Sn O O Ba O O Ba Sn O O Ba O O Ba Sn O O Ba O O Ba Sn O O Ba O O Ba Sn O O Ba O Mg S Mg S Mg S Mg S Mg S Mg S Mg S Mg S Mg S Mg S Mg S Mg S Mg S Mg S Mg S Mg S Mg S Mg S Mg S Mg S Mg S Mg S Mg S Mg S Mg S Mg S Mg S Mg S Mg S Mg S Mg S Mg S Mg S Mg S Mg S", "substrate_atoms": 84, "positions_from_the_learned_potential_A": [[8.28, 0.0, 7.18], [2.07, 2.07, 7.28], [8.28, 0.0, 9.22], [2.07, 0.0, 9.22], [8.29, 2.07, 9.22], [2.07, 2.07, 11.17], [8.29, 0.0, 11.29], [2.07, 2.07, 13.79], [0.0, 0.0, 13.91], [2.07, 2.07, 15.86], [0.0, 2.07, 15.86], [2.07, 0.0, 15.86], [4.14, 4.14, 17.8], [2.07, 2.07, 17.93], [0.0, 8.28, 20.43], [2.09, 2.06, 20.55], [0.0, 8.29, 22.5], [2.1, 8.28, 22.55], [0.02, 2.07, 22.43], [1.95, 2.03, 24.45], [4.17, 4.16, 24.51], [8.28, 4.15, 7.18], [2.07, 6.22, 7.28], [8.28, 4.14, 9.22], [2.07, 4.14, 9.22], [8.29, 6.22, 9.22], [2.07, 6.22, 11.17], [8.29, 4.15, 11.29], [2.07, 6.22, 13.79], [0.0, 4.14, 13.91], [2.07, 6.22, 15.86], [0.0, 6.22, 15.86], [2.07, 4.14, 15.86], [4.14, 8.29, 17.8], [2.07, 6.22, 17.93], [0.01, 4.15, 20.38], [2.08, 6.23, 20.55], [0.01, 4.14, 22.42], [2.08, 4.15, 22.44], [8.28, 6.22, 22.44], [2.1, 6.08, 24.44], [4.14, 8.27, 24.79], [4.14, 0.0, 7.18], [6.22, 2.07, 7.28], [4.14, 0.0, 9.22], [6.21, 0.0, 9.22], [4.14, 2.07, 9.22], [6.21, 2.07, 11.17], [4.14, 0.0, 11.29], [6.22, 2.07, 13.79], [4.14, 0.0, 13.91], [6.22, 2.07, 15.86], [4.14, 2.07, 15.86], [6.22, 0.0, 15.86], [8.29, 4.14, 17.8], [6.22, 2.07, 17.93], [4.15, 0.0, 20.45], [6.2, 2.05, 20.55], [4.15, 8.29, 22.56], [6.19, 0.0, 22.55], [4.14, 2.04, 22.56], [6.2, 2.19, 24.45], [0.0, 4.14, 24.43], [4.14, 4.15, 7.18], [6.22, 6.22, 7.28], [4.14, 4.14, 9.22], [6.21, 4.14, 9.22], [4.14, 6.22, 9.22], [6.21, 6.22, 11.17], [4.14, 4.15, 11.29], [6.22, 6.22, 13.79], [4.14, 4.14, 13.91], [6.22, 6.22, 15.86], [4.14, 6.22, 15.86], [6.22, 4.14, 15.86], [8.29, 8.29, 17.8], [6.22, 6.22, 17.93], [4.15, 4.14, 20.43], [6.2, 6.22, 20.55], [4.15, 4.14, 22.5], [6.22, 4.13, 22.42], [4.15, 6.24, 22.54], [6.33, 6.23, 24.44], [8.29, 0.02, 24.51], [7.43, 1.61, 43.04], [8.26, 4.09, 43.22], [8.26, 4.09, 40.62], [2.46, 3.26, 40.54], [0.8, 6.58, 38.0], [8.26, 4.09, 38.0], [8.26, 4.09, 35.42], [5.77, 4.92, 35.42], [0.8, 6.58, 32.84], [8.26, 4.09, 32.84], [8.26, 4.09, 30.23], [0.78, 6.6, 30.29], [0.74, 6.61, 27.86], [8.25, 4.09, 27.63], [0.8, 6.58, 43.04], [1.63, 0.78, 43.22], [1.63, 0.78, 40.62], [4.12, 8.23, 40.54], [2.46, 3.27, 38.0], [1.63, 0.78, 38.0], [1.63, 0.78, 35.42], [7.43, 1.61, 35.42], [2.46, 3.27, 32.84], [1.63, 0.78, 32.84], [1.72, 0.77, 30.23], [2.48, 3.29, 30.3], [2.49, 3.33, 27.87], [1.65, 0.82, 27.57], [4.11, 8.24, 43.04], [4.94, 2.43, 43.22], [4.95, 2.44, 40.62], [7.43, 1.6, 40.54], [5.77, 4.92, 38.0], [4.94, 2.44, 38.0], [4.94, 2.44, 35.42], [2.46, 3.27, 35.42], [5.77, 4.92, 32.84], [4.94, 2.44, 32.84], [4.94, 2.35, 30.23], [5.75, 4.9, 30.29], [5.73, 4.86, 27.85], [4.98, 2.42, 27.56], [5.77, 4.92, 43.04], [6.6, 7.41, 43.22], [6.6, 7.41, 40.62], [0.8, 6.58, 40.54], [7.43, 1.61, 38.0], [6.6, 7.41, 38.0], [6.6, 7.41, 35.42], [4.12, 8.24, 35.42], [7.43, 1.61, 32.84], [6.6, 7.41, 32.84], [6.52, 7.41, 30.23], [7.45, 1.59, 30.29], [7.5, 1.56, 27.86], [6.58, 7.36, 27.57], [2.46, 3.26, 43.04], [3.29, 5.75, 43.22], [3.29, 5.75, 40.62], [5.77, 4.92, 40.54], [4.12, 8.24, 38.0], [3.29, 5.75, 38.0], [3.29, 5.75, 35.42], [0.8, 6.58, 35.42], [4.12, 8.24, 32.84], [3.29, 5.75, 32.84], [3.29, 5.84, 30.23], [4.12, 8.24, 30.29], [4.13, 8.26, 26.75], [3.24, 5.77, 27.57]], "relaxed_positions_A": [[8.28, 0.0, 7.18], [2.07, 2.07, 7.28], [8.28, 0.0, 9.22], [2.07, 0.0, 9.22], [8.29, 2.07, 9.22], [2.07, 2.07, 11.17], [8.29, 0.0, 11.29], [2.07, 2.07, 13.79], [0.0, 0.0, 13.91], [2.07, 2.07, 15.86], [0.0, 2.07, 15.86], [2.07, 0.0, 15.86], [4.14, 4.14, 17.8], [2.07, 2.07, 17.93], [-0.0, 8.28, 20.44], [2.09, 2.06, 20.55], [0.0, 8.29, 22.5], [2.1, 8.28, 22.56], [0.01, 2.06, 22.44], [1.96, 2.06, 24.44], [4.16, 4.15, 24.51], [8.28, 4.15, 7.18], [2.07, 6.22, 7.28], [8.28, 4.14, 9.22], [2.07, 4.14, 9.22], [8.29, 6.22, 9.22], [2.07, 6.22, 11.17], [8.29, 4.15, 11.29], [2.07, 6.22, 13.79], [0.0, 4.14, 13.91], [2.07, 6.22, 15.86], [0.0, 6.22, 15.86], [2.07, 4.14, 15.86], [4.14, 8.29, 17.8], [2.07, 6.22, 17.93], [0.01, 4.15, 20.38], [2.08, 6.23, 20.55], [0.0, 4.14, 22.43], [2.08, 4.15, 22.45], [8.28, 6.22, 22.44], [2.09, 6.1, 24.43], [4.14, 8.27, 24.79], [4.14, 0.0, 7.18], [6.22, 2.07, 7.28], [4.14, 0.0, 9.22], [6.21, 0.0, 9.22], [4.14, 2.07, 9.22], [6.21, 2.07, 11.17], [4.14, 0.0, 11.29], [6.22, 2.07, 13.79], [4.14, 0.0, 13.91], [6.22, 2.07, 15.86], [4.14, 2.07, 15.86], [6.22, 0.0, 15.86], [8.29, 4.14, 17.8], [6.22, 2.07, 17.93], [4.14, 0.0, 20.46], [6.2, 2.05, 20.55], [4.14, 8.28, 22.55], [6.19, 0.0, 22.56], [4.14, 2.04, 22.57], [6.21, 2.18, 24.44], [0.0, 4.14, 24.44], [4.14, 4.15, 7.18], [6.22, 6.22, 7.28], [4.14, 4.14, 9.22], [6.21, 4.14, 9.22], [4.14, 6.22, 9.22], [6.21, 6.22, 11.17], [4.14, 4.15, 11.29], [6.22, 6.22, 13.79], [4.14, 4.14, 13.91], [6.22, 6.22, 15.86], [4.14, 6.22, 15.86], [6.22, 4.14, 15.86], [8.29, 8.29, 17.8], [6.22, 6.22, 17.93], [4.14, 4.14, 20.44], [6.2, 6.23, 20.55], [4.15, 4.14, 22.5], [6.21, 4.13, 22.43], [4.15, 6.24, 22.55], [6.32, 6.22, 24.43], [8.29, 0.01, 24.51], [7.43, 1.61, 43.06], [8.26, 4.09, 43.24], [8.26, 4.09, 40.65], [2.46, 3.26, 40.57], [0.8, 6.58, 38.02], [8.26, 4.09, 38.02], [8.26, 4.09, 35.44], [5.77, 4.92, 35.44], [0.8, 6.58, 32.87], [8.26, 4.09, 32.87], [8.26, 4.09, 30.25], [0.78, 6.6, 30.31], [0.75, 6.61, 27.87], [8.26, 4.09, 27.67], [0.8, 6.58, 43.06], [1.63, 0.77, 43.24], [1.63, 0.78, 40.65], [4.12, 8.23, 40.57], [2.46, 3.26, 38.02], [1.63, 0.78, 38.02], [1.63, 0.78, 35.44], [7.43, 1.61, 35.44], [2.46, 3.26, 32.87], [1.63, 0.78, 32.87], [1.71, 0.77, 30.24], [2.48, 3.29, 30.31], [2.49, 3.33, 27.88], [1.65, 0.82, 27.58], [4.11, 8.24, 43.06], [4.94, 2.43, 43.24], [4.95, 2.43, 40.65], [7.43, 1.6, 40.57], [5.77, 4.92, 38.02], [4.94, 2.44, 38.02], [4.94, 2.44, 35.44], [2.46, 3.26, 35.44], [5.77, 4.92, 32.87], [4.94, 2.44, 32.87], [4.94, 2.35, 30.24], [5.75, 4.9, 30.31], [5.73, 4.87, 27.87], [4.99, 2.42, 27.58], [5.77, 4.92, 43.06], [6.6, 7.4, 43.24], [6.6, 7.41, 40.65], [0.8, 6.58, 40.57], [7.43, 1.61, 38.02], [6.6, 7.41, 38.02], [6.6, 7.41, 35.44], [4.12, 8.24, 35.44], [7.43, 1.61, 32.87], [6.6, 7.41, 32.87], [6.52, 7.41, 30.24], [7.45, 1.58, 30.31], [7.5, 1.57, 27.87], [6.59, 7.36, 27.58], [2.46, 3.26, 43.06], [3.29, 5.75, 43.24], [3.29, 5.75, 40.65], [5.77, 4.92, 40.57], [4.12, 8.24, 38.02], [3.29, 5.75, 38.02], [3.29, 5.75, 35.44], [0.8, 6.58, 35.44], [4.12, 8.24, 32.87], [3.29, 5.75, 32.87], [3.29, 5.83, 30.24], [4.12, 8.24, 30.31], [4.13, 8.26, 26.76], [3.24, 5.77, 27.58]], "largest_force_eV_per_A": 0.05}, "run_times": ["structure search with the learned potential PET-MAD and D3 (154 atoms): 231 s on 16 vCPUs (Intel Xeon).", "r²SCAN+rVV10 potentials and edges of a bulk crystal in our DFT code, 2 runs (2 to 7 atoms): 3 to 5 s each on 16 vCPUs (AMD EPYC).", "HSE06 band edges of a bulk crystal in our DFT code, 2 runs (2 to 7 atoms): 4 to 8 s each on 16 vCPUs (AMD EPYC, Intel Xeon).", "r²SCAN+rVV10 relaxation of a slab in our DFT code, 3 runs (70 to 154 atoms): 28 to 150 s each on 16 vCPUs (AMD EPYC).", "r²SCAN+rVV10 single point of a slab in our DFT code, 3 runs (70 to 154 atoms): 39 to 280 s each on 16 vCPUs (AMD EPYC, Intel Xeon)."]}